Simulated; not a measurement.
{"material": "R3m InSe(0001) on R-3c Al₂O₃(0001)", "family": "junctions of semiconductors and insulators", "design": {"substrate": "Al2O3", "film": "InSe R3m", "fit": 1}, "method": "One abrupt interface between two stoichiometric slabs in vacuum, at 0 K, with the film strained to the substrate. Indices are on the axes of each space group's standard setting. Each crystal was relaxed beforehand in r²SCAN+rVV10 in VASP. The learned potential PET-MAD ranked its faces and endings, and with D3 chose the arrangement, and but for magnetic metals and some other magnets set the film's thinning and inner displacements and each slab's far face, which DFT holds as they are. r²SCAN+rVV10 in our DFT code (PAW, 480 eV, dipole correction) relaxed up to 6 Å on each side of the interface, and the same atoms of each slab alone, for up to three pairs of endings. The values are those of the pair with the highest work of separation less the cost of its two cuts, which is the potential's less what the bare slabs gain in DFT. Band edges are those of the unstrained bulk crystals in HSE06, plus any spin–orbit shift from r²SCAN in VASP, lined up by the atoms' potentials in each slab's middle, and followed to the interface along any field there.", "check_against_measurements": {"summary": "The valence offsets were compared with published measurements on 103 pairs, whatever face was measured, and the conduction offsets on 40, many of them derived from measured gaps. They were 0.91 and 0.93 eV off (root mean square). Half of the valence offsets were within 0.38 eV, but 19 missed by over 1 eV, and the worst by 3.9 eV. Sorted afterwards, those with a face that is said to be made neutral by a partly filled plane, or with a warning of a field, did no better than predicting no change, and those with a gap of over 6 eV were about 1.2 eV off. The work and the dipole are unchecked. About a fifth of the library was added after this comparison: most of its magnets, ordered alloys and semimetals, every crystal of over 24 atoms, and those with Pr, Nd or a noble gas.", "properties": {"valence offset": {"bar": "missed, with a mean error in a change of 0.92 eV, against a bar of 0.35 and 1.76 for predicting no change", "least_change_taken_as_resolved": "0.95 eV"}, "conduction offset": {"bar": "missed, with a mean error in a change of 0.70 eV, against a bar of 0.35 and 1.42 for predicting no change", "least_change_taken_as_resolved": "0.95 eV"}}}, "known_limit": "Our DFT code often warns that a k-mesh, which is shifted off Γ, lacks the crystal's symmetry. For 107 bulk crystals with that warning, the HSE06 gaps were within 0.1 eV of VASP's. Its effect on the slabs is untested.", "warnings": ["Nothing tests how far the two crystals would react in time, or whether this interface could be grown. Other faces, endings or oxygen contents can give very different values."], "substrate": {"formula": "Al2O3", "space_group": "R-3c", "lattice_lengths_A": [4.749, 4.749, 12.952], "face": "(0001)", "cells_in_the_ending": 1, "outer_planes_before_relaxing": "Al, O₃ at 0.8 Å, Al at 1.7 Å, Al at 2.2 Å", "on_the_relaxed_bare_face": "each element's outermost atom lies at a depth of 0.0 Å for Al and 0.2 Å for O", "hse06_gap_eV": 8.2, "r2scan_rvv10_gap_without_spin_orbit_coupling_eV": 7.18, "spin_orbit_coupling_included": false, "bare_ionisation_energy_eV": 7.6, "bare_electron_affinity_eV": -0.59}, "film": {"formula": "InSe", "space_group": "R3m", "lattice_lengths_A": [4.022, 4.022, 25.297], "face": "(0001)", "cells_in_the_ending": 1, "outer_planes_before_relaxing": "Se, In at 1.3 Å", "on_the_relaxed_bare_face": "each element's outermost atom lies at a depth of 0.0 Å for Se and 1.2 Å for In", "note": "The lattice lengths are the unstrained crystal's, and the bare levels the strained film's.", "hse06_gap_eV": 1.12, "r2scan_rvv10_gap_without_spin_orbit_coupling_eV": 0.8, "spin_orbit_coupling_included": true, "bare_ionisation_energy_eV": 5.71, "bare_electron_affinity_eV": 4.58}, "fit": "4 cells of InSe(0001) on 3 of Al₂O₃(0001), with [11-20] along [10-10], in 58.6 Å² and 168 atoms; the film is strained by +2.3% and +2.3% in the plane and −1.4% along its normal", "values": {"valence_offset_eV": 1.6, "conduction_offset_eV": -5.47, "work_of_separation_J_per_m2": 0.37, "shortest_distance_across_A": 2.79, "interface_dipole_eV": -0.29, "alignment": "straddling (type I), with the lower conduction edge in InSe and the higher valence edge in InSe"}, "standard_errors": {}, "definitions": {"valence_offset_eV": "The film's valence edge less the substrate's.", "conduction_offset_eV": "The film's conduction edge less the substrate's.", "work_of_separation_J_per_m2": "The energy to part the interface into two relaxed slabs, with the film still strained.", "shortest_distance_across_A": "The shortest distance between an atom of the substrate and one of the film.", "interface_dipole_eV": "How far joining raises the film's levels against the substrate's, from where a common vacuum level puts them."}, "search": ["the learned potential PET-MAD, with D3's dispersion, relaxed 32 placings, and has a work of separation of 0.45 J/m² for this one", "Al₂O₃ ends, before relaxing and in one cell of its face, in Al, O₃ at 0.8 Å, Al at 1.7 Å, Al at 2.2 Å", "InSe ends, before relaxing and in one cell of its face, in Se, In at 1.3 Å"], "other_endings": [], "bonding": "shortest distance across 2.79 Å (Se–Al, the film's atom first); contacts within 1.17 times their covalent radii and 0.7 Å of both atoms' shortest: Se–Al 3.4 per nm² at 2.79–2.82 Å", "structure": {"cell_A": [[0.0, 8.226, 0.0], [-7.124, -4.113, 0.0], [0.0, 0.0, 53.76]], "symbols": "Al O O O Al Al O O O Al Al O O O Al Al O O O Al Al O O O Al Al O O O Al Al O O O Al Al O O O Al Al O O O Al Al O O O Al Al O O O Al Al O O O Al Al O O O Al Al O O O Al Al O O O Al Al O O O Al Al O O O Al Al O O O Al Al O O O Al Al O O O Al Al O O O Al Al O O O Al Al O O O Al Al O O O Al Se In In Se Se In In Se Se In In Se Se In In Se Se In In Se Se In In Se Se In In Se Se In In Se Se In In Se Se In In Se Se In In Se Se In In Se", "substrate_atoms": 120, "positions_from_the_learned_potential_A": [[-4.75, 2.74, 6.81], [-3.95, 1.27, 7.0], [-3.87, 4.17, 7.0], [-1.68, 2.78, 7.0], [-2.37, 1.37, 7.89], [-7.12, 4.11, 8.15], [-3.11, 0.09, 9.15], [-0.9, 1.37, 9.15], [-3.11, 2.65, 9.15], [-4.75, 2.74, 10.02], [-2.37, 1.37, 10.48], [-4.02, 4.0, 11.33], [-6.2, 2.74, 11.33], [-4.02, 1.48, 11.33], [-2.37, 4.11, 12.16], [-4.75, 2.74, 12.65], [-3.1, 2.85, 13.49], [-5.67, 4.11, 13.49], [-0.73, 1.26, 13.49], [-2.37, 1.37, 14.32], [-4.75, 0.0, 14.81], [-1.65, 2.63, 15.64], [-3.83, 1.37, 15.64], [-1.65, 0.11, 15.64], [-4.75, 2.74, 16.48], [-2.37, 1.37, 16.96], [-5.48, 1.48, 17.8], [-3.29, 2.74, 17.8], [-5.48, 4.0, 17.8], [-2.37, 4.11, 18.67], [-4.74, 2.74, 19.12], [-4.0, 1.28, 19.99], [-3.85, 4.12, 19.99], [-1.65, 2.83, 19.98], [-2.37, 1.36, 20.99], [-4.75, -0.02, 21.27], [-3.17, 0.08, 22.14], [-0.87, 1.3, 22.12], [-3.06, 2.71, 22.15], [-4.74, 2.74, 22.31], [-7.12, -1.37, 6.81], [-6.32, -2.84, 7.0], [-6.25, 0.06, 7.0], [-4.05, -1.33, 7.0], [-4.75, 5.48, 7.89], [-2.37, 4.11, 8.15], [-5.49, 4.2, 9.15], [-3.27, 5.48, 9.15], [-5.49, -1.46, 9.15], [-7.12, -1.37, 10.02], [-4.75, -2.74, 10.48], [-6.4, -0.11, 11.33], [-1.45, 2.74, 11.33], [-6.4, -2.63, 11.33], [-4.75, -0.0, 12.16], [-7.12, -1.37, 12.65], [-5.48, -1.26, 13.49], [-0.92, 4.11, 13.49], [-3.1, 5.37, 13.49], [-4.75, 5.48, 14.32], [-7.12, 4.11, 14.81], [-4.02, -1.48, 15.64], [-6.2, -2.74, 15.64], [-4.02, 4.22, 15.64], [-0.0, 2.74, 16.48], [-4.75, 5.48, 16.96], [-0.73, 1.48, 17.8], [-5.67, -1.37, 17.8], [-0.73, 4.0, 17.8], [-4.75, -0.0, 18.67], [-0.0, 2.74, 19.13], [-6.38, -2.84, 19.97], [-6.22, 0.01, 19.97], [-4.03, -1.28, 19.98], [-4.76, -2.73, 21.0], [-7.12, -4.1, 21.22], [-5.55, 4.21, 22.11], [-3.23, 5.45, 22.14], [-5.49, -1.41, 22.17], [-0.05, 2.75, 22.53], [-2.37, -1.37, 6.81], [-1.57, 5.38, 7.0], [-1.5, 0.06, 7.0], [-6.43, 2.78, 7.0], [-7.12, 1.37, 7.89], [-4.75, -0.0, 8.15], [-0.74, 4.2, 9.15], [-5.65, 1.37, 9.15], [-0.74, 6.76, 9.15], [-2.37, 6.85, 10.02], [-0.0, 5.48, 10.48], [-1.65, -0.11, 11.33], [-3.83, -1.37, 11.33], [-1.65, 5.6, 11.33], [-0.0, 8.23, 12.16], [-2.37, 6.85, 12.65], [-0.73, 6.97, 13.49], [-3.29, -0.0, 13.49], [-5.48, 1.26, 13.49], [-0.0, 5.48, 14.32], [-2.37, 4.11, 14.81], [-6.4, 2.63, 15.64], [-1.45, 5.48, 15.64], [-6.4, 0.11, 15.64], [-2.37, 6.85, 16.48], [-7.12, 1.37, 16.96], [-3.1, 5.6, 17.8], [-0.92, 6.85, 17.8], [-3.1, -0.11, 17.8], [-0.0, 8.23, 18.66], [-2.38, -1.37, 19.13], [-1.64, 5.38, 19.96], [-1.47, 0.01, 19.96], [-6.38, 2.83, 19.95], [-7.12, 1.37, 20.96], [-2.37, 4.13, 21.26], [-0.8, 4.22, 22.11], [-5.62, 1.31, 22.1], [-0.69, 6.81, 22.06], [-2.33, 6.86, 22.5], [-7.12, -3.36, 46.95], [-2.37, 0.75, 45.73], [-2.38, 0.76, 42.93], [-0.0, 4.87, 41.71], [-2.38, 0.75, 38.64], [-1.19, 6.92, 37.42], [-1.19, 6.93, 34.62], [-2.37, 0.76, 33.4], [-1.19, 6.92, 30.32], [-3.57, -1.3, 29.14], [-3.53, 2.81, 26.31], [-1.33, 6.92, 25.11], [-7.12, 0.76, 46.95], [-2.37, 4.87, 45.73], [-2.38, 4.87, 42.93], [-0.0, 0.76, 41.71], [-2.38, 4.87, 38.64], [-1.19, 2.81, 37.42], [-1.19, 2.81, 34.62], [-2.37, 4.87, 33.4], [-1.19, 2.81, 30.32], [-3.55, 2.81, 29.12], [-3.66, -1.31, 26.37], [-1.06, 2.8, 25.1], [-3.56, -1.3, 46.95], [-5.94, -1.3, 45.73], [-5.94, -1.3, 42.93], [-3.56, 2.81, 41.71], [-5.94, -1.3, 38.64], [-4.75, 4.87, 37.42], [-4.75, 4.87, 34.62], [-5.94, -1.3, 33.4], [-4.75, 4.87, 30.32], [-0.01, 0.75, 29.11], [-7.09, 0.79, 26.29], [-4.73, 4.84, 25.08], [-3.56, 2.81, 46.95], [-5.94, 2.81, 45.73], [-5.94, 2.81, 42.93], [-3.56, -1.3, 41.71], [-5.94, 2.81, 38.64], [-4.75, 0.75, 37.42], [-4.75, 0.76, 34.62], [-5.94, 2.81, 33.4], [-4.75, 0.75, 30.32], [-0.01, 4.87, 29.1], [-7.08, -3.41, 26.3], [-4.73, 0.78, 25.09]], "relaxed_positions_A": [[-4.75, 2.74, 6.81], [-3.95, 1.27, 7.0], [-3.87, 4.17, 7.0], [-1.68, 2.78, 7.0], [-2.37, 1.37, 7.89], [-7.12, 4.11, 8.15], [-3.11, 0.09, 9.15], [-0.9, 1.37, 9.15], [-3.11, 2.65, 9.15], [-4.75, 2.74, 10.02], [-2.37, 1.37, 10.48], [-4.02, 4.0, 11.33], [-6.2, 2.74, 11.33], [-4.02, 1.48, 11.33], [-2.37, 4.11, 12.16], [-4.75, 2.74, 12.65], [-3.1, 2.85, 13.49], [-5.67, 4.11, 13.49], [-0.73, 1.26, 13.49], [-2.37, 1.37, 14.32], [-4.75, 0.0, 14.81], [-1.65, 2.63, 15.64], [-3.83, 1.37, 15.64], [-1.65, 0.11, 15.64], [-4.75, 2.74, 16.48], [-2.37, 1.37, 16.96], [-5.48, 1.48, 17.8], [-3.29, 2.74, 17.8], [-5.48, 4.0, 17.8], [-2.36, 4.11, 18.66], [-4.75, 2.74, 19.06], [-4.01, 1.32, 20.03], [-3.88, 4.09, 20.03], [-1.64, 2.84, 19.98], [-2.35, 1.37, 21.0], [-4.76, -0.02, 21.28], [-3.17, 0.08, 22.14], [-0.86, 1.3, 22.13], [-3.05, 2.71, 22.14], [-4.74, 2.74, 21.88], [-7.12, -1.37, 6.81], [-6.32, -2.84, 7.0], [-6.25, 0.06, 7.0], [-4.05, -1.33, 7.0], [-4.75, 5.48, 7.89], [-2.37, 4.11, 8.15], [-5.49, 4.2, 9.15], [-3.27, 5.48, 9.15], [-5.49, -1.46, 9.15], [-7.12, -1.37, 10.02], [-4.75, -2.74, 10.48], [-6.4, -0.11, 11.33], [-1.45, 2.74, 11.33], [-6.4, -2.63, 11.33], [-4.75, 0.0, 12.16], [-7.12, -1.37, 12.65], [-5.48, -1.26, 13.49], [-0.92, 4.11, 13.49], [-3.1, 5.37, 13.49], [-4.75, 5.48, 14.32], [-7.12, 4.11, 14.81], [-4.02, -1.48, 15.64], [-6.2, -2.74, 15.64], [-4.02, 4.22, 15.64], [0.0, 2.74, 16.48], [-4.75, 5.48, 16.96], [-0.73, 1.48, 17.8], [-5.67, -1.37, 17.8], [-0.73, 4.0, 17.8], [-4.76, -0.01, 18.66], [-0.0, 2.74, 19.12], [-6.38, -2.84, 19.97], [-6.22, 0.0, 19.97], [-4.03, -1.27, 19.99], [-4.76, -2.72, 21.02], [-7.12, -4.1, 21.24], [-5.55, 4.22, 22.11], [-3.23, 5.45, 22.14], [-5.49, -1.41, 22.18], [-0.04, 2.74, 22.5], [-2.37, -1.37, 6.81], [-1.57, 5.38, 7.0], [-1.5, 0.06, 7.0], [-6.43, 2.78, 7.0], [-7.12, 1.37, 7.89], [-4.75, -0.0, 8.15], [-0.74, 4.2, 9.15], [-5.65, 1.37, 9.15], [-0.74, 6.76, 9.15], [-2.37, 6.85, 10.02], [-0.0, 5.48, 10.48], [-1.65, -0.11, 11.33], [-3.83, -1.37, 11.33], [-1.65, 5.6, 11.33], [0.0, 8.23, 12.16], [-2.37, 6.85, 12.65], [-0.73, 6.97, 13.49], [-3.29, 0.0, 13.49], [-5.48, 1.26, 13.49], [0.0, 5.48, 14.32], [-2.37, 4.11, 14.81], [-6.4, 2.63, 15.64], [-1.45, 5.48, 15.64], [-6.4, 0.11, 15.64], [-2.37, 6.85, 16.48], [-7.12, 1.37, 16.96], [-3.1, 5.6, 17.8], [-0.92, 6.85, 17.8], [-3.1, -0.11, 17.8], [-0.0, 8.24, 18.65], [-2.38, -1.37, 19.12], [-1.64, 5.38, 19.96], [-1.47, 0.01, 19.96], [-6.35, 2.82, 19.99], [-7.13, 1.35, 20.97], [-2.36, 4.13, 21.27], [-0.8, 4.22, 22.13], [-5.63, 1.31, 22.11], [-0.69, 6.81, 22.06], [-2.33, 6.86, 22.47], [-7.15, -3.38, 46.91], [-2.4, 0.73, 45.68], [-2.4, 0.73, 42.89], [-0.02, 4.84, 41.67], [-2.4, 0.73, 38.59], [-1.21, 6.89, 37.37], [-1.21, 6.9, 34.58], [-2.4, 0.73, 33.36], [-1.21, 6.9, 30.28], [-3.6, -1.33, 29.1], [-3.6, 2.78, 26.23], [-1.35, 6.89, 25.11], [-7.15, 0.73, 46.91], [-2.4, 4.84, 45.68], [-2.4, 4.84, 42.89], [-0.02, 0.73, 41.67], [-2.4, 4.84, 38.59], [-1.21, 2.78, 37.37], [-1.21, 2.78, 34.58], [-2.4, 4.84, 33.36], [-1.21, 2.78, 30.28], [-3.57, 2.78, 29.04], [-3.7, -1.34, 26.34], [-1.12, 2.78, 25.07], [-3.58, -1.33, 46.91], [-5.96, -1.33, 45.68], [-5.96, -1.33, 42.89], [-3.59, 2.78, 41.67], [-5.96, -1.33, 38.59], [-4.77, 4.84, 37.37], [-4.77, 4.84, 34.58], [-5.96, -1.33, 33.36], [-4.77, 4.84, 30.28], [-0.03, 0.72, 29.06], [-7.12, 0.75, 26.26], [-4.77, 4.84, 25.03], [-3.58, 2.78, 46.91], [-5.96, 2.78, 45.68], [-5.96, 2.78, 42.89], [-3.59, -1.33, 41.67], [-5.96, 2.78, 38.59], [-4.77, 0.73, 37.37], [-4.77, 0.73, 34.58], [-5.96, 2.78, 33.36], [-4.77, 0.73, 30.28], [-0.03, 4.84, 29.06], [-7.11, -3.42, 26.26], [-4.77, 0.72, 25.04]], "largest_force_eV_per_A": 0.078}, "run_times": ["structure search with the learned potential PET-MAD and D3 (168 atoms): 449 s on 16 vCPUs (AMD EPYC).", "r²SCAN+rVV10 potentials and edges of a bulk crystal in our DFT code, 2 runs (4 to 10 atoms): 8 s each on 16 vCPUs (AMD EPYC, Intel Xeon).", "HSE06 band edges of a bulk crystal in our DFT code, 2 runs (4 to 10 atoms): 13 to 20 s each on 16 vCPUs (AMD EPYC, Intel Xeon).", "r²SCAN+rVV10 relaxation of a slab in our DFT code, 3 runs (48 to 168 atoms): 24 to 806 s each on 16 vCPUs (AMD EPYC, Intel Xeon).", "r²SCAN+rVV10 single point of a slab in our DFT code, 3 runs (48 to 168 atoms): 62 to 247 s each on 16 vCPUs (AMD EPYC)."]}